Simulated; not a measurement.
{"property": "migration barrier, by several methods", "host": "Ga2O3", "host_structure": "β-phase", "defect": "vacancy of Ga", "charge": -3, "unpaired_electrons": 0, "definition": "One hop of an atom of Ga into the fully charged vacancy, over the second shortest distance between two sites of that element (in r²SCAN's perfect crystal, 3.11 Å), counted from the lower of its two ends. It had one elastic band, and no other path or form was sought, so it needn't be the barrier to long-range diffusion. That charge needn't be the stable one. This hop joins two 6-fold coordinated sites. That element also has another sort of site, where the vacancy's energy isn't compared here.", "in_every_method": "The structures are r²SCAN's, in fixed supercells on the host's r²SCAN lattice, and the other methods' values are at those. A method shares the doubts of those that it builds on. There is no zero-point, thermal or spin–orbit term, and the two functionals have no added dispersion term. The supercells have no spin polarisation. A charged cell has a uniform background, and no correction, which would nearly cancel in a barrier.", "check_against_measurements": "The measured barriers were in cubic halides, LiH, MgO and SrTiO₃, and all but one were under 1 eV, so they say little of other oxides, nitrides or higher charges, whose errors may be several times as large.", "methods": [{"method": "r²SCAN", "program": "dft", "how": "Plane-wave PAW DFT at 520 eV, in 240 sites. The structures were relaxed with one mean-value k-point, and the value is from single points with 2×2×2 k-points.", "known_error": "It missed 18 measured barriers of vacancies in simple salts and oxides by 0.10 eV on average (at worst 0.34 too low).", "barrier_eV": 2.39, "energies_of_the_band's_images_as_relaxed_eV": [0.0, 0.49, 2.09, 2.39, 1.7, 0.51, 0.0]}, {"method": "HSE06", "program": "dft", "how": "r²SCAN's value, plus the change from r²SCAN to HSE06 in self-consistent single points, in 90 sites at 520 eV with 2×2×2 k-points.", "known_error": "It missed 18 measured barriers of vacancies in simple salts and oxides by 0.12 eV on average (at worst 0.38 too low).", "barrier_eV": 2.37}, {"method": "RPA+ on r²SCAN's orbitals", "program": "dft", "how": "r²SCAN's value, plus the change from r²SCAN to exact exchange with random-phase correlation and a local short-range correction, evaluated once on r²SCAN's orbitals. That is for the whole cell of 90 sites at 500 eV, without the cores' correlation, at the one k-point (½, ½, 0).", "known_error": "It missed 18 measured barriers of vacancies in simple salts and oxides by 0.09 eV on average (at worst 0.33 too low). Another k-point moved its change by up to 0.24 eV in a test with a small gap, and by 0.03 or less in four others.", "barrier_eV": 2.44, "each_run_with_its_scf": ["21.1 minutes on 32 vCPUs, with 23 GiB", "20.0 minutes on 32 vCPUs, with 23 GiB"]}, {"method": "RPA+ on HSE06's orbitals", "program": "dft", "how": "HSE06's value, plus the change from HSE06 to exact exchange with random-phase correlation and a local short-range correction, evaluated once on HSE06's orbitals. That is for the whole cell of 90 sites at 500 eV, without the cores' correlation, at the one k-point (½, ½, 0).", "known_error": "It missed 18 measured barriers of vacancies in simple salts and oxides by 0.09 eV on average (at worst 0.34 too low). Other k-points moved its change by up to 0.05 eV in five hops in Si and Ge.", "barrier_eV": 2.44, "each_run_with_its_scf": ["26.9 minutes on 32 vCPUs, with 33 GiB", "25.6 minutes on 32 vCPUs, with 33 GiB"]}, {"method": "CCSD(T) embedded in RPA+", "program": "dft", "how": "The value in RPA+ on HSE06's orbitals, plus the change when coupled cluster with singles, doubles and perturbative triples replaces it for 66 electrons on and around 1 Ga and 7 O, in the same cell and at the same k-point. It keeps about 8 to 11 virtual natural orbitals for each occupied one, with an MP2 correction for more. The rest of the crystal stays in RPA+.", "known_error": "It missed 18 measured barriers of vacancies in simple salts and oxides by 0.09 eV on average (at worst 0.34 too low). A larger region or more virtual orbitals moved it by up to 0.03 eV in five simple closed-shell hops.", "barrier_eV": 2.47, "each_run_with_its_scf_and_rpa": ["64.6 minutes on 32 vCPUs, with 39 GiB", "64.3 minutes on 32 vCPUs, with 40 GiB"]}], "warnings_in_those_runs": {"correlation_precision": "With these settings, the correlated method runs partly below double precision."}, "structures": {"about": "r²SCAN's places in the smaller cell, in Å, of the atoms near the change, at the minimum and then at the saddle, where like atoms are paired by nearness. A star marks CCSD(T)'s region.", "unit_cell_ang": [[0.0, 3.039, 0.0], [-1.386, 0.0, 5.64], [6.127, -1.519, 0.0]], "supercell_ang": [[0.0, -9.117, 0.0], [7.513, -4.558, -5.64], [10.869, 0.0, 5.64]], "atoms": ["Ga* 0.00 0.00 0.00 → -0.75 0.51 -1.46", "O* 0.36 1.49 -1.18 → 0.47 1.76 -1.39", "O* -1.81 -0.24 -0.55 → -2.10 -0.31 -0.69", "O* -1.03 -0.25 -3.30 → -1.22 -0.20 -3.16", "O* -0.37 1.49 1.25 → -0.49 1.65 1.21", "O* -0.24 -1.56 1.23 → -0.56 -1.73 1.31", "O* 1.96 -0.04 0.43 → 2.01 -0.01 0.42", "O* 0.27 -1.59 -1.32 → 0.13 -1.50 -1.43", "Ga -1.66 -1.47 -2.05 → -1.81 -1.76 -2.06", "O -1.81 3.22 -0.55 → -1.79 3.11 -0.60", "Ga 1.39 1.49 -2.65 → 1.71 1.57 -2.73", "Ga 0.00 2.98 0.00 → 0.04 3.05 0.09", "Ga 0.05 -3.07 0.04 → 0.03 -2.95 0.07", "O -3.63 1.49 -2.45 → -3.62 1.45 -2.41", "Ga -3.16 -0.05 0.62 → -3.18 -0.04 0.72", "O -1.03 3.23 -3.30 → -1.10 3.13 -3.31", "Ga 1.51 -1.54 -2.68 → 1.51 -1.53 -2.64"]}, "run_times": ["r²SCAN relaxation of the crystal, in the DFT code (10 atoms): 24 s on 16 vCPUs (AMD EPYC).", "r²SCAN relaxation, in the DFT code, 4 runs (89 to 239 atoms): 20 to 93 s each on 16 vCPUs (AMD EPYC).", "r²SCAN elastic band, in the DFT code, 2 runs (89 to 239 atoms): 47 to 239 s each on 32 vCPUs (AMD EPYC).", "r²SCAN single point, in the DFT code, 4 runs (89 to 239 atoms): 25 to 170 s each on 16 vCPUs (AMD EPYC).", "HSE06 single point, in the DFT code, 2 runs (89 atoms): 129 to 206 s each on 16 vCPUs (AMD EPYC).", "RPA+ single point on r²SCAN's orbitals, in the DFT code, 2 runs (89 atoms): 1,201 to 1,266 s each on 32 vCPUs (AMD EPYC).", "RPA+ single point on HSE06's orbitals, in the DFT code, 2 runs (89 atoms): 1,539 to 1,615 s each on 32 vCPUs (AMD EPYC).", "CCSD(T) within RPA+ single point on HSE06's orbitals, in the DFT code, 2 runs (89 atoms): 3,858 to 3,878 s each on 32 vCPUs (AMD EPYC)."]}